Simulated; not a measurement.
{"series": "Reactions with AlH(CH3)2 in the gas: exchange of ligands, by its Al–H, at a precursor's Br", "what_changes": "the precursor, which may be a fragment of one or the product of its earlier exchanges, and may never have been made", "about": "These values are gathered from the members' own records, and the series may have further members that aren't given here. A pair of members is compared in the methods that have both. The methods disagree on it if two put it in opposite orders, each by more than any stated margin, and it's otherwise too close to tell if one is within that margin. Signs are counted likewise. A percentage is null where the mean size is within the margin. Agreement between methods doesn't show that they're right.", "quantities": [{"quantity": "the reaction's enthalpy at 298 K, in kJ/mol", "methods_and_checks": ["Single points in def2-TZVPD in PySCF, on ωB97X-D3(BJ) structures (or in a few cases ωB97X-V's) that the learned potential OrbMol-v2 proposed, with harmonic thermal terms. Each is one reaction of free molecules in the gas, which was listed by rule, and the pair may react faster in another way. Against measurements on small molecules, ωB97M-V missed three of our five marks. Its reaction enthalpies are off by 7 kJ/mol on average (8%) in 27 cases with no transition metal, which passed, and by 20 (24%) in 14 with one, which missed. Its 16 rates of abstraction are off threefold on average, which passed. Its 12 other rates are off twentyfold, and their changes between like cases by 106%, which missed. The worst are its only two of transition metals: Ti(NMe2)4 with NH3 is ten million times too slow, for no known reason, and Fe(CO)4 with H2, which changes spin, 20,000 times too fast. Its 20 activation energies are off by 7 kJ/mol (42%), which missed. In that order CCSD(T), which lacks that Ti case, is off by 6%, 16%, elevenfold, eightfold and 21%. Four more cases have no calculated rate. Nearly all the rates are of silanes and germanes, and none is of Mo, W, Ru, Rh or Ir, nor of an exchange between centres, a silylation, an addition to an oxo or a transfer of O."], "members": [{"member": "BBr3 + AlH(CH3)2 → BHBr2 + Al(CH3)2Br", "ωB97M-V": -109.6, "PW6B95-D3(BJ)": -109.2, "PBE0-D3(BJ)": -107.6, "r²SCAN-D4": -109.2}, {"member": "MoBr4 + AlH(CH3)2 → MoHBr3 + Al(CH3)2Br (MoBr4 as a triplet) (MoHBr3 as a triplet)", "ωB97M-V": -61.4, "PW6B95-D3(BJ)": -46.9, "PBE0-D3(BJ)": -51.2, "r²SCAN-D4": -48.8}, {"member": "MoO2Br2 + AlH(CH3)2 → MoH(O)2Br + Al(CH3)2Br", "ωB97M-V": -45.8, "PW6B95-D3(BJ)": -34.3, "PBE0-D3(BJ)": -35.1, "r²SCAN-D4": -29.7}, {"member": "NbBr5 + AlH(CH3)2 → NbHBr4 + Al(CH3)2Br", "ωB97M-V": -85.6, "PW6B95-D3(BJ)": -68.9, "PBE0-D3(BJ)": -74.1, "r²SCAN-D4": -68.8}, {"member": "ScBr3 + AlH(CH3)2 → ScHBr2 + Al(CH3)2Br", "note": "Its own record has doubts.", "ωB97M-V": 43.4, "PW6B95-D3(BJ)": 52.5, "PBE0-D3(BJ)": 51.3, "r²SCAN-D4": 55.8}, {"member": "SiBr4 + AlH(CH3)2 → SiHBr3 + Al(CH3)2Br", "note": "Its own record has doubts.", "ωB97M-V": -91.2, "PW6B95-D3(BJ)": -91.2, "PBE0-D3(BJ)": -91.5, "r²SCAN-D4": -94.4}, {"member": "TaBr5 + AlH(CH3)2 → TaHBr4 + Al(CH3)2Br", "ωB97M-V": -63.9, "PW6B95-D3(BJ)": -52.5, "PBE0-D3(BJ)": -57.4, "r²SCAN-D4": -55.8}, {"member": "TiBr4 + AlH(CH3)2 → TiHBr3 + Al(CH3)2Br", "ωB97M-V": -9.9, "PW6B95-D3(BJ)": 6.7, "PBE0-D3(BJ)": 5.9, "r²SCAN-D4": 14.1}, {"member": "WBr5 + AlH(CH3)2 → WHBr4 + Al(CH3)2Br", "note": "Its own record has doubts.", "ωB97M-V": -101.6, "PW6B95-D3(BJ)": -88.5, "PBE0-D3(BJ)": -94.5, "r²SCAN-D4": -93.4}], "agreement": {"margin": 4.0, "all methods": {"on_each_member's_sign": {"agree": 8, "disagree": 1}, "on_each_pair's_order": {"agree": 34, "disagree": 0, "too_close_to_tell": 2}}, "PW6B95-D3(BJ) against ωB97M-V": {"on_each_member's_sign": {"agree": 8, "disagree": 1}, "on_each_pair's_order": {"agree": 34, "disagree": 0, "too_close_to_tell": 2}, "mean_difference": 10.4, "mean_absolute_difference_as_percent_of_the_mean_size": 15.2, "mean_absolute_difference_in_changes_between_members_as_percent_of_their_mean_size": 12.8}, "PBE0-D3(BJ) against ωB97M-V": {"on_each_member's_sign": {"agree": 8, "disagree": 1}, "on_each_pair's_order": {"agree": 34, "disagree": 0, "too_close_to_tell": 2}, "mean_difference": 7.93, "mean_absolute_difference_as_percent_of_the_mean_size": 11.8, "mean_absolute_difference_in_changes_between_members_as_percent_of_their_mean_size": 10.4}, "r²SCAN-D4 against ωB97M-V": {"on_each_member's_sign": {"agree": 8, "disagree": 1}, "on_each_pair's_order": {"agree": 34, "disagree": 0, "too_close_to_tell": 2}, "mean_difference": 10.6, "mean_absolute_difference_as_percent_of_the_mean_size": 16.6, "mean_absolute_difference_in_changes_between_members_as_percent_of_their_mean_size": 17.8}}}]}